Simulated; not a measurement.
{"series": "The 180° wall on (21-30), an IDB* with a kink every 2½ cells, whose step moves those kinks, in AlN, on its own relaxed lattice, with a defect at (0.333, 0.667, 0) and (0.333, 0.667, −0.5) of the non-polar parent's cell, in a supercell of 216 sites", "what_changes": "the defect", "about": "These values are gathered from the members' own records, and the series may have further members that aren't given here. A pair of members is compared in the methods that have both. The methods disagree on it if two put it in opposite orders, each by more than any stated margin, and it's otherwise too close to tell if one is within that margin. Signs are counted likewise. A percentage is null where the mean size is within the margin. Agreement between methods doesn't show that they're right.", "quantities": [{"quantity": "the defect's binding energy to the wall, in eV", "methods_and_checks": ["Plane-wave PAW DFT at 0 K in the DFT code. The structures are r²SCAN+rVV10's, and the other methods are single points on those, scaled to their own lattices. No measured binding energy was found. In cells of 1.5 to 2.25 times the area, those of 54 cases in wurtzites changed on average by 7% of their mean size (one more took another form), three in PbTiO₃ by 27% and nine in HfO₂ by 23%."], "members": [{"member": "Mg in place of Al paired with O in place of N, neutral", "r²SCAN+rVV10": 0.081, "r²SCAN": 0.077, "PBEsol": 0.089, "LDA": 0.091, "HSE06": 0.087}, {"member": "Sc in place of Al paired with O in place of N, with a charge of +1", "r²SCAN+rVV10": 0.086, "r²SCAN": 0.077, "PBEsol": 0.104, "LDA": 0.106, "HSE06": 0.1}, {"member": "Sc in place of Al paired with a vacancy of N, with a charge of +1", "r²SCAN+rVV10": 0.254, "r²SCAN": 0.247, "PBEsol": 0.271, "LDA": 0.291, "HSE06": 0.268}, {"member": "Si in place of Al paired with C in place of N, neutral", "r²SCAN+rVV10": 0.107, "r²SCAN": 0.106, "PBEsol": 0.1, "LDA": 0.103, "HSE06": 0.106}, {"member": "a vacancy of Al paired with O in place of N, with a charge of −2", "note": "Deep in A the defect shifted 1 of the rows beside it by over a third of a reversal. ", "r²SCAN+rVV10": 0.294, "r²SCAN": 0.274, "PBEsol": 0.292, "LDA": 0.306, "HSE06": 0.282}], "agreement": {"margin": 0.02, "all methods": {"on_each_member's_sign": {"agree": 5, "disagree": 0}, "on_each_pair's_order": {"agree": 6, "disagree": 0, "too_close_to_tell": 4}}, "r²SCAN against r²SCAN+rVV10": {"on_each_member's_sign": {"agree": 5, "disagree": 0}, "on_each_pair's_order": {"agree": 9, "disagree": 0, "too_close_to_tell": 1}, "mean_difference": -0.0082, "mean_absolute_difference_as_percent_of_the_mean_size": 5.0, "mean_absolute_difference_in_changes_between_members_as_percent_of_their_mean_size": 7.2}, "PBEsol against r²SCAN+rVV10": {"on_each_member's_sign": {"agree": 5, "disagree": 0}, "on_each_pair's_order": {"agree": 7, "disagree": 0, "too_close_to_tell": 3}, "mean_difference": 0.0068, "mean_absolute_difference_as_percent_of_the_mean_size": 6.3, "mean_absolute_difference_in_changes_between_members_as_percent_of_their_mean_size": 11.6}, "LDA against r²SCAN+rVV10": {"on_each_member's_sign": {"agree": 5, "disagree": 0}, "on_each_pair's_order": {"agree": 6, "disagree": 0, "too_close_to_tell": 4}, "mean_difference": 0.015, "mean_absolute_difference_as_percent_of_the_mean_size": 10.1, "mean_absolute_difference_in_changes_between_members_as_percent_of_their_mean_size": 15.5}, "HSE06 against r²SCAN+rVV10": {"on_each_member's_sign": {"agree": 5, "disagree": 0}, "on_each_pair's_order": {"agree": 6, "disagree": 0, "too_close_to_tell": 4}, "mean_difference": 0.0042, "mean_absolute_difference_as_percent_of_the_mean_size": 5.7, "mean_absolute_difference_in_changes_between_members_as_percent_of_their_mean_size": 11.3}}}, {"quantity": "the barrier of the step through the defect, as the mean of its two directions, less the clean wall's, in eV", "methods_and_checks": ["Plane-wave PAW DFT at 0 K in the DFT code. The structures are r²SCAN+rVV10's, and the other methods are single points on those, scaled to their own lattices. These barriers are for a periodic cell, and none has been checked against a measurement. In AlN eight defects' effects on one changed by 100% of their mean size, on average, in a cell of twice the area."], "members": [{"member": "Mg in place of Al paired with O in place of N, neutral", "r²SCAN+rVV10": -0.366, "r²SCAN": -0.355, "PBEsol": -0.336, "LDA": -0.358, "HSE06": -0.347}, {"member": "Sc in place of Al paired with O in place of N, with a charge of +1", "r²SCAN+rVV10": -0.336, "r²SCAN": -0.324, "PBEsol": -0.321, "LDA": -0.337, "HSE06": -0.317}, {"member": "Sc in place of Al paired with a vacancy of N, with a charge of +1", "r²SCAN+rVV10": -0.425, "r²SCAN": -0.414, "PBEsol": -0.411, "LDA": -0.429, "HSE06": -0.406}, {"member": "Si in place of Al paired with C in place of N, neutral", "r²SCAN+rVV10": -0.169, "r²SCAN": -0.156, "PBEsol": -0.169, "LDA": -0.197, "HSE06": -0.147}], "agreement": {"margin": 0.02, "all methods": {"on_each_member's_sign": {"agree": 4, "disagree": 0}, "on_each_pair's_order": {"agree": 5, "disagree": 0, "too_close_to_tell": 1}}, "r²SCAN against r²SCAN+rVV10": {"on_each_member's_sign": {"agree": 4, "disagree": 0}, "on_each_pair's_order": {"agree": 6, "disagree": 0}, "mean_difference": 0.0118, "mean_absolute_difference_as_percent_of_the_mean_size": 3.6, "mean_absolute_difference_in_changes_between_members_as_percent_of_their_mean_size": 0.9}, "PBEsol against r²SCAN+rVV10": {"on_each_member's_sign": {"agree": 4, "disagree": 0}, "on_each_pair's_order": {"agree": 5, "disagree": 0, "too_close_to_tell": 1}, "mean_difference": 0.0147, "mean_absolute_difference_as_percent_of_the_mean_size": 4.6, "mean_absolute_difference_in_changes_between_members_as_percent_of_their_mean_size": 11.4}, "LDA against r²SCAN+rVV10": {"on_each_member's_sign": {"agree": 4, "disagree": 0}, "on_each_pair's_order": {"agree": 6, "disagree": 0}, "mean_difference": -0.00625, "mean_absolute_difference_as_percent_of_the_mean_size": 3.2, "mean_absolute_difference_in_changes_between_members_as_percent_of_their_mean_size": 13.9}, "HSE06 against r²SCAN+rVV10": {"on_each_member's_sign": {"agree": 4, "disagree": 0}, "on_each_pair's_order": {"agree": 6, "disagree": 0}, "mean_difference": 0.0198, "mean_absolute_difference_as_percent_of_the_mean_size": 6.1, "mean_absolute_difference_in_changes_between_members_as_percent_of_their_mean_size": 1.1}}}, {"quantity": "the highest climb to pass the defect, in the harder direction, less the clean wall's barrier, in eV", "methods_and_checks": ["Plane-wave PAW DFT at 0 K in the DFT code. The structures are r²SCAN+rVV10's, and the other methods are single points on those, scaled to their own lattices. These barriers are for a periodic cell, and none has been checked against a measurement. In AlN eight defects' effects on one changed by 100% of their mean size, on average, in a cell of twice the area."], "members": [{"member": "Mg in place of Al paired with O in place of N, neutral", "r²SCAN+rVV10": 0.594, "r²SCAN": 0.587, "PBEsol": 0.567, "LDA": 0.581, "HSE06": 0.601}, {"member": "Sc in place of Al paired with O in place of N, with a charge of +1", "r²SCAN+rVV10": 0.383, "r²SCAN": 0.372, "PBEsol": 0.365, "LDA": 0.378, "HSE06": 0.389}, {"member": "Sc in place of Al paired with a vacancy of N, with a charge of +1", "r²SCAN+rVV10": 0.487, "r²SCAN": 0.472, "PBEsol": 0.462, "LDA": 0.496, "HSE06": 0.48}, {"member": "Si in place of Al paired with C in place of N, neutral", "r²SCAN+rVV10": 1.009, "r²SCAN": 1.011, "PBEsol": 0.937, "LDA": 0.955, "HSE06": 0.997}, {"member": "a vacancy of Al paired with O in place of N, with a charge of −2", "note": "Deep in A the defect shifted 1 of the rows beside it by over a third of a reversal. Band 2 has a well on its way. Between its images the highest climbs, upwards and downwards, are 0.17 and 1.22 eV in r²SCAN+rVV10, while the other values count only its top and its ends. Band 4 has a well on its way. Between its images the highest climbs, upwards and downwards, are 0.04 and 0.39 eV in r²SCAN+rVV10, while the other values count only its top and its ends.", "r²SCAN+rVV10": 1.156, "r²SCAN": 1.107, "PBEsol": 1.111, "LDA": 1.154, "HSE06": 1.116}], "agreement": {"margin": 0.02, "all methods": {"on_each_member's_sign": {"agree": 5, "disagree": 0}, "on_each_pair's_order": {"agree": 10, "disagree": 0}}, "r²SCAN against r²SCAN+rVV10": {"on_each_member's_sign": {"agree": 5, "disagree": 0}, "on_each_pair's_order": {"agree": 10, "disagree": 0}, "mean_difference": -0.016, "mean_absolute_difference_as_percent_of_the_mean_size": 2.3, "mean_absolute_difference_in_changes_between_members_as_percent_of_their_mean_size": 5.3}, "PBEsol against r²SCAN+rVV10": {"on_each_member's_sign": {"agree": 5, "disagree": 0}, "on_each_pair's_order": {"agree": 10, "disagree": 0}, "mean_difference": -0.0374, "mean_absolute_difference_as_percent_of_the_mean_size": 5.2, "mean_absolute_difference_in_changes_between_members_as_percent_of_their_mean_size": 6.2}, "LDA against r²SCAN+rVV10": {"on_each_member's_sign": {"agree": 5, "disagree": 0}, "on_each_pair's_order": {"agree": 10, "disagree": 0}, "mean_difference": -0.013, "mean_absolute_difference_as_percent_of_the_mean_size": 2.3, "mean_absolute_difference_in_changes_between_members_as_percent_of_their_mean_size": 6.6}, "HSE06 against r²SCAN+rVV10": {"on_each_member's_sign": {"agree": 5, "disagree": 0}, "on_each_pair's_order": {"agree": 10, "disagree": 0}, "mean_difference": -0.0092, "mean_absolute_difference_as_percent_of_the_mean_size": 2.0, "mean_absolute_difference_in_changes_between_members_as_percent_of_their_mean_size": 5.4}}}]}